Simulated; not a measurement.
{"formula": "IrTe3", "space_group": "P2_1/c", "property": "Bader charges", "method": {"name": "r²SCAN+rVV10, with Bader's analysis of the density", "program": "our DFT code", "known_error": "In our tests on over 100 crystals, our DFT code's and VASP's mean charges of an element differed by 0.01 e in the median, and by about 0.3 e at most, in perchlorates, where our DFT code's match a calculation with all the electrons."}, "notes": ["Sites are numbered by element in the order of the structure's list, and are given only where an element's atoms differ by 0.05 e or more.", "A Bader charge is not an oxidation state: in a salt it's usually smaller, and in an alloy it also counts how the atoms share the space.", "Our own script averages the atoms' charges, and gives any maximum of the density on a bond between two like atoms of a non-metal or metalloid to those atoms.", "The values leave out spin–orbit coupling."], "caution": "The crystal's structure or ground state is in some doubt; see the notes after the results.", "structure": {"cell": {"a": 7.709, "b": 11.578, "c": 11.471, "beta": 119.13}, "sites": [["Ir", "4e", -0.0012, 0.0003, 0.3181], ["Ir", "4e", 0.0519, 0.7105, 0.5169], ["Te", "4e", 0.1889, 0.1041, 0.5614], ["Te", "4e", 0.1925, 0.1188, 0.903], ["Te", "4e", 0.1916, 0.1188, 0.2233], ["Te", "4e", 0.2575, 0.6713, 0.2404], ["Te", "4e", 0.2587, 0.6681, 0.93], ["Te", "4e", 0.3248, 0.5546, 0.6065]], "relaxed_in": "r²SCAN+rVV10", "starting_structure": "a guess, made by putting other elements into another crystal's structure, and relaxing or resizing it with learned potentials"}, "values": {"mean_charges_e": {"Ir": -0.38, "Te": 0.13}, "charges_of_unlike_sites_e": {"Te1": 0.08, "Te2": 0.13, "Te3": 0.15, "Te4": 0.12, "Te5": 0.14, "Te6": 0.14}, "mean_basin_volumes_Å3": {"Ir": 20.0, "Te": 30.6}}, "ground_state": {"method": "r²SCAN+rVV10", "program": "our DFT code", "energy_above_hull_meV_per_atom": 0, "magnetic_order": "none"}, "notes_on_the_results": {"notes": ["The remaining notes are on the crystal's structure and ground state.", "The ground state's band edges weren't searched for again with spin–orbit coupling, so its gap with that may be too wide.", "In r²SCAN+rVV10, a gap as narrow as this crystal's is often half the real one, or less."]}, "run_times": {"this_property": ["Our DFT code, r²SCAN+rVV10 single point with Bader charges (32 atoms, 48 k-points): 36 s on 16 vCPUs (AMD EPYC)."]}}